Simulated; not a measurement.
{"material": "Im-3m Nb(110) on Ibam SiSe₂(010)", "family": "metals on semiconductors and insulators", "design": {"substrate": "SiSe2", "film": "Nb", "fit": 1}, "method": "One abrupt interface between two stoichiometric slabs in vacuum, at 0 K, with the film strained to the substrate. Indices are on the axes of each space group's standard setting. Each crystal was relaxed beforehand in r²SCAN+rVV10 in VASP. The learned potential PET-MAD ranked its faces and endings, and with D3 chose the arrangement, and but for magnetic metals and some other magnets set the film's thinning and inner displacements and each slab's far face, which DFT holds as they are. r²SCAN+rVV10 in our DFT code (PAW, 480 eV, dipole correction) relaxed up to 6 Å on each side of the interface, and the same atoms of each slab alone, for up to three pairs of endings. The values are those of the pair with the highest work of separation less the cost of its two cuts, which is the potential's less what the bare slabs gain in DFT. Band edges are those of the unstrained bulk crystals in HSE06, plus any spin–orbit shift from r²SCAN in VASP, lined up by the atoms' potentials in each slab's middle, and followed to the interface along any field there.", "check_against_measurements": {"summary": "The barriers were compared with published measurements on 249 pairs, whatever face was measured and with a pair's two barriers related by its measured gap, and were 0.45 eV off for electrons and 0.53 for holes (root mean square), with the largest misses on wide gaps. Their differences between two substrates under one metal beat predicting none, though for electrons only narrowly without the gaps of over 5 eV, but those between two metals on one substrate didn't: they were 0.44 eV off against 0.38, though 70% of those measured at 0.2 eV or more had the right sign. The works were compared with those of 62 pairs, mostly from liquid drops on ceramics or glass and then raised by 28% (the median by which the solid metals' calculated surface energies exceed their liquids' measured surface tensions), and were 0.76 J/m² too high on average, most of all on nitrides, SiC and diamond, and their differences were worse than predicting none (1.04 against 0.54 J/m²). The dipole is unchecked. Where two metals' barriers were calculated to differ by 0.65 eV or more, the measured difference was typically a third of that, so a ranking of metals is the calculation's, and may not hold in real contacts. The 25 electron barriers that were calculated at 0.6 eV or less, with 1.5 eV or more for holes, were 0.5 eV too low on average. About a fifth of the library was added after this comparison: most of its magnets, ordered alloys and semimetals, every crystal of over 24 atoms, and those with Pr, Nd or a noble gas. Eleven electron barriers with those metals, seven of them Cr's, were then 0.77 eV off, or 0.43 without Cr on BN, which was 2.2 eV too low. Three more were stopped unfinished.", "properties": {"electron barrier": {"bar": "missed, with an error in a change of substrate of 0.63 eV, against a bar of 0.40 and 1.31 for predicting no change", "least_change_taken_as_resolved": "0.65 eV"}, "hole barrier": {"bar": "missed, with an error in a change of substrate of 0.80 eV, against a bar of 0.40 and 1.71 for predicting no change", "least_change_taken_as_resolved": "0.8 eV"}}, "failed": {"a barrier's change between two metals on one substrate": "an error of 0.44 eV, against a bar of 0.40 and 0.38 for predicting no change", "work of separation": "an error in a change of 1.04 J/m², against a bar of 0.45 and 0.54 for predicting no change"}}, "known_limit": "Against measurements of liquid metals on crystals with a gap, this method's works of separation did worse than predicting no change. They are those of ideal, clean faces, and can be many times the measured ones, above all on diamond, SiC and nitrides. Our DFT code often warns that a k-mesh, which is shifted off Γ, lacks the crystal's symmetry. For 107 bulk crystals with that warning, the HSE06 gaps were within 0.1 eV of VASP's. Its effect on the slabs is untested.", "warnings": ["Nothing tests how far the two crystals would react in time, or whether this interface could be grown. Other faces, endings or oxygen contents can give very different values."], "caution": "Some of these results are doubtful; see the notes after them.", "substrate": {"formula": "SiSe2", "space_group": "Ibam", "lattice_lengths_A": [6.008, 9.642, 5.851], "face": "(010)", "cells_in_the_ending": 1, "outer_planes_before_relaxing": "Se₂, Si₂ at 1.2 Å, Se₂ at 2.4 Å", "on_the_relaxed_bare_face": "each element's outermost atom lies at a depth of 0.0 Å for Se and 1.2 Å for Si", "hse06_gap_eV": 2.66, "r2scan_rvv10_gap_without_spin_orbit_coupling_eV": 2.04, "spin_orbit_coupling_included": true, "bare_ionisation_energy_eV": 6.22, "bare_electron_affinity_eV": 3.56}, "film": {"formula": "Nb", "space_group": "Im-3m", "lattice_lengths_A": [3.294, 3.294, 3.294], "face": "(110)", "cells_in_the_ending": 1, "outer_planes_before_relaxing": "Nb, Nb at 2.3 Å", "note": "The lattice lengths are the unstrained crystal's, and the bare levels the strained film's.", "bare_work_function_eV": 4.67}, "fit": "9 cells of Nb(110) on 2 of SiSe₂(010), with [1-1-1] along [101], in 70.3 Å² and 93 atoms; the film is strained by +4.2% and −2.3% in the plane and −1.0% along its normal", "values": {"electron_barrier_eV": 1.32, "hole_barrier_eV": 1.34, "work_of_separation_J_per_m2": 2.58, "shortest_distance_across_A": 2.45, "interface_dipole_eV": -0.21}, "standard_errors": {}, "definitions": {"electron_barrier_eV": "The substrate's conduction edge less the Fermi level.", "hole_barrier_eV": "The Fermi level less the substrate's valence edge.", "work_of_separation_J_per_m2": "The energy to part the interface into two relaxed slabs, with the film still strained.", "shortest_distance_across_A": "The shortest distance between an atom of the substrate and one of the film.", "interface_dipole_eV": "How far joining raises the film's levels against the substrate's, from where a common vacuum level puts them."}, "search": ["the learned potential PET-MAD, with D3's dispersion, relaxed 32 placings, and has a work of separation of 2.58 J/m² for this one", "SiSe₂ ends, before relaxing and in one cell of its face, in Se₂, Si₂ at 1.2 Å, Se₂ at 2.4 Å"], "other_endings": [], "bonding": "shortest distance across 2.45 Å (Nb–Si, the film's atom first); contacts within 1.17 times their covalent radii and 0.7 Å of both atoms' shortest: Nb–Si 17.1 per nm² at 2.45–3.12 Å, Nb–Se 22.8 per nm² at 2.50–2.98 Å", "structure": {"cell_A": [[5.851, 6.008, 0.0], [-5.851, 6.008, 0.0], [0.0, 0.0, 40.96]], "symbols": "Se Se Si Si Se Se Se Se Si Si Se Se Se Se Si Si Se Se Se Se Si Si Se Se Se Se Si Si Se Se Se Se Si Si Se Se Se Se Si Si Se Se Se Se Si Si Se Se Nb Nb Nb Nb Nb Nb Nb Nb Nb Nb Nb Nb Nb Nb Nb Nb Nb Nb Nb Nb Nb Nb Nb Nb Nb Nb Nb Nb Nb Nb Nb Nb Nb Nb Nb Nb Nb Nb Nb Nb Nb Nb Nb Nb Nb", "substrate_atoms": 48, "positions_from_the_learned_potential_A": [[-0.0, 4.27, 6.68], [-2.93, 7.78, 6.67], [-1.46, 9.02, 7.9], [1.46, 3.01, 7.9], [-0.0, 1.74, 9.1], [2.92, 4.28, 9.11], [-2.93, 7.29, 11.56], [-0.0, 4.73, 11.56], [-4.39, 6.01, 12.76], [-1.46, 6.01, 12.76], [2.93, 4.73, 13.96], [-0.0, 1.28, 13.96], [-0.0, 4.29, 16.39], [-2.93, 7.73, 16.39], [-1.46, 9.01, 17.58], [1.46, 3.0, 17.58], [0.0, 1.72, 18.78], [2.93, 4.29, 18.78], [-2.9, 6.71, 23.05], [-0.29, 5.09, 20.98], [0.5, 10.71, 23.51], [-0.94, 5.33, 23.19], [2.71, 4.03, 22.95], [0.06, 2.11, 23.22], [-0.0, 10.27, 6.68], [2.92, 7.78, 6.67], [-1.46, 3.01, 7.9], [1.46, 9.02, 7.9], [-0.0, 7.75, 9.1], [-2.93, 4.28, 9.11], [2.93, 7.29, 11.56], [0.0, 10.73, 11.56], [1.46, 6.01, 12.76], [4.39, 6.01, 12.76], [-2.93, 4.73, 13.96], [-0.0, 7.29, 13.96], [0.0, 10.29, 16.39], [2.93, 7.73, 16.39], [-1.46, 3.0, 17.58], [1.46, 9.01, 17.58], [0.0, 7.73, 18.78], [-2.93, 4.29, 18.78], [3.09, 6.95, 21.03], [0.12, 11.06, 21.32], [1.42, 5.99, 22.18], [4.41, 6.08, 22.82], [-2.78, 3.42, 23.33], [0.2, 7.9, 23.09], [0.74, 9.08, 34.29], [1.07, 7.42, 32.09], [0.74, 9.09, 29.76], [1.07, 7.37, 27.45], [0.84, 9.02, 25.26], [3.34, 7.75, 34.29], [3.67, 6.08, 32.09], [3.34, 7.75, 29.76], [3.64, 6.06, 27.46], [3.39, 7.67, 25.14], [-1.21, 7.08, 34.29], [-0.88, 5.42, 32.09], [-1.21, 7.09, 29.76], [-0.89, 5.43, 27.44], [-1.22, 7.11, 25.16], [1.39, 5.75, 34.29], [1.72, 4.08, 32.09], [1.39, 5.75, 29.76], [1.72, 4.09, 27.36], [1.36, 5.73, 24.79], [3.99, 4.41, 34.29], [-1.53, 8.75, 32.09], [3.99, 4.42, 29.76], [-1.54, 8.76, 27.44], [4.06, 4.46, 25.12], [-3.16, 5.08, 34.29], [-2.83, 3.41, 32.09], [-3.16, 5.08, 29.76], [-2.81, 3.39, 27.49], [-3.23, 5.19, 25.16], [-0.56, 3.74, 34.29], [-0.23, 2.08, 32.09], [-0.56, 3.75, 29.76], [-0.22, 2.11, 27.47], [-0.63, 3.74, 25.13], [2.04, 2.41, 34.29], [-3.48, 6.75, 32.09], [2.04, 2.41, 29.76], [-3.49, 6.8, 27.46], [2.09, 2.45, 24.94], [0.09, 0.41, 34.29], [0.42, 10.76, 32.09], [0.09, 0.41, 29.76], [0.43, 10.76, 27.53], [0.06, 0.45, 25.25]], "relaxed_positions_A": [[-0.0, 4.27, 6.68], [-2.93, 7.78, 6.67], [-1.46, 9.02, 7.9], [1.46, 3.01, 7.9], [-0.0, 1.74, 9.1], [2.92, 4.28, 9.11], [-2.93, 7.29, 11.56], [0.0, 4.73, 11.56], [-4.39, 6.01, 12.76], [-1.46, 6.01, 12.76], [2.93, 4.73, 13.96], [0.0, 1.28, 13.96], [0.0, 4.29, 16.39], [-2.93, 7.73, 16.39], [-1.46, 9.01, 17.58], [1.46, 3.0, 17.58], [0.0, 1.72, 18.78], [2.93, 4.29, 18.78], [-2.87, 6.67, 23.04], [-0.24, 5.07, 20.97], [0.51, 10.73, 23.5], [-0.93, 5.27, 23.18], [2.76, 4.03, 22.94], [0.18, 2.19, 23.1], [-0.0, 10.27, 6.68], [2.92, 7.78, 6.67], [-1.46, 3.01, 7.9], [1.46, 9.02, 7.9], [-0.0, 7.75, 9.1], [-2.93, 4.28, 9.11], [2.93, 7.29, 11.56], [0.0, 10.73, 11.56], [1.46, 6.01, 12.76], [4.39, 6.01, 12.76], [-2.93, 4.73, 13.96], [0.0, 7.29, 13.96], [0.0, 10.29, 16.39], [2.93, 7.73, 16.39], [-1.46, 3.0, 17.58], [1.46, 9.01, 17.58], [0.0, 7.73, 18.78], [-2.93, 4.29, 18.78], [3.13, 6.98, 21.07], [0.13, 11.02, 21.32], [1.49, 5.91, 22.18], [4.57, 6.24, 22.81], [-2.77, 3.36, 23.43], [0.29, 7.81, 23.13], [0.71, 9.05, 34.28], [1.04, 7.38, 32.08], [0.71, 9.05, 29.75], [1.01, 7.38, 27.49], [0.76, 9.03, 25.26], [3.31, 7.71, 34.28], [3.64, 6.05, 32.08], [3.31, 7.72, 29.75], [3.6, 6.04, 27.48], [3.28, 7.63, 25.28], [-1.24, 7.04, 34.28], [-0.91, 5.38, 32.08], [-1.24, 7.05, 29.75], [-0.89, 5.4, 27.45], [-1.26, 7.11, 25.18], [1.36, 5.71, 34.28], [1.69, 4.04, 32.08], [1.36, 5.71, 29.75], [1.7, 4.05, 27.41], [1.31, 5.7, 24.87], [3.96, 4.37, 34.28], [-1.56, 8.72, 32.08], [3.96, 4.38, 29.75], [-1.6, 8.75, 27.46], [4.03, 4.51, 25.11], [-3.19, 5.04, 34.28], [-2.86, 3.38, 32.08], [-3.19, 5.05, 29.75], [-2.86, 3.4, 27.52], [-3.27, 5.19, 25.2], [-0.59, 3.71, 34.28], [-0.26, 2.04, 32.08], [-0.59, 3.71, 29.75], [-0.24, 2.06, 27.48], [-0.62, 3.7, 25.12], [2.01, 2.37, 34.28], [-3.51, 6.71, 32.08], [2.01, 2.38, 29.75], [-3.52, 6.76, 27.5], [2.08, 2.45, 24.97], [0.06, 0.37, 34.28], [0.39, 10.72, 32.08], [0.06, 0.37, 29.75], [0.38, 10.75, 27.54], [0.02, 0.52, 25.18]], "largest_force_eV_per_A": 0.076}, "notes_on_the_results": {"warnings": ["The joined cell has rearranged, moving an atom of Si in SiSe₂ by 1.9 Å, and another search could end elsewhere.", "The crystals have begun to react or mix, and the values include that. These atoms have lost at least half of their shortest bonds to their own crystal, and are bonded to the other: 2 Se of SiSe₂ (from Si to Nb)."]}, "run_times": ["structure search with the learned potential PET-MAD and D3 (93 atoms): 182 s on 16 vCPUs (AMD EPYC).", "r²SCAN+rVV10 potentials and edges of a bulk crystal in our DFT code (6 atoms): 6 s on 16 vCPUs (AMD EPYC).", "HSE06 band edges of a bulk crystal in our DFT code (6 atoms): 11 s on 16 vCPUs (AMD EPYC).", "r²SCAN+rVV10 relaxation of a slab in our DFT code, 3 runs (45 to 93 atoms): 27 to 297 s each on 16 vCPUs (AMD EPYC, Intel Xeon).", "r²SCAN+rVV10 single point of a slab in our DFT code, 3 runs (45 to 93 atoms): 28 to 168 s each on 16 vCPUs (AMD EPYC)."]}